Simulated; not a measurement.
{"material": "Pm-3m ScAl₃(110) on I-42d CuGaS₂(101)", "family": "metals on semiconductors and insulators", "design": {"substrate": "CuGaS2", "film": "ScAl3", "fit": 1}, "method": "One abrupt interface between two stoichiometric slabs in vacuum, at 0 K, with the film strained to the substrate. Indices are on the axes of each space group's standard setting. Each crystal was relaxed beforehand in r²SCAN+rVV10 in VASP. The learned potential PET-MAD ranked its faces and endings, and with D3 chose the arrangement, and but for magnetic metals and some other magnets set the film's thinning and inner displacements and each slab's far face, which DFT holds as they are. r²SCAN+rVV10 in our DFT code (PAW, 480 eV, dipole correction) relaxed up to 6 Å on each side of the interface, and the same atoms of each slab alone, for up to three pairs of endings. The values are those of the pair with the highest work of separation less the cost of its two cuts, which is the potential's less what the bare slabs gain in DFT. Band edges are those of the unstrained bulk crystals in HSE06, plus any spin–orbit shift from r²SCAN in VASP, lined up by the atoms' potentials in each slab's middle, and followed to the interface along any field there.", "check_against_measurements": {"summary": "The barriers were compared with published measurements on 249 pairs, whatever face was measured and with a pair's two barriers related by its measured gap, and were 0.45 eV off for electrons and 0.53 for holes (root mean square), with the largest misses on wide gaps. Their differences between two substrates under one metal beat predicting none, though for electrons only narrowly without the gaps of over 5 eV, but those between two metals on one substrate didn't: they were 0.44 eV off against 0.38, though 70% of those measured at 0.2 eV or more had the right sign. The works were compared with those of 62 pairs, mostly from liquid drops on ceramics or glass and then raised by 28% (the median by which the solid metals' calculated surface energies exceed their liquids' measured surface tensions), and were 0.76 J/m² too high on average, most of all on nitrides, SiC and diamond, and their differences were worse than predicting none (1.04 against 0.54 J/m²). The dipole is unchecked. Where two metals' barriers were calculated to differ by 0.65 eV or more, the measured difference was typically a third of that, so a ranking of metals is the calculation's, and may not hold in real contacts. The 25 electron barriers that were calculated at 0.6 eV or less, with 1.5 eV or more for holes, were 0.5 eV too low on average. About a fifth of the library was added after this comparison: most of its magnets, ordered alloys and semimetals, every crystal of over 24 atoms, and those with Pr, Nd or a noble gas. Eleven electron barriers with those metals, seven of them Cr's, were then 0.77 eV off, or 0.43 without Cr on BN, which was 2.2 eV too low. Three more were stopped unfinished.", "properties": {"electron barrier": {"bar": "missed, with an error in a change of substrate of 0.63 eV, against a bar of 0.40 and 1.31 for predicting no change", "least_change_taken_as_resolved": "0.65 eV"}, "hole barrier": {"bar": "missed, with an error in a change of substrate of 0.80 eV, against a bar of 0.40 and 1.71 for predicting no change", "least_change_taken_as_resolved": "0.8 eV"}}, "failed": {"a barrier's change between two metals on one substrate": "an error of 0.44 eV, against a bar of 0.40 and 0.38 for predicting no change", "work of separation": "an error in a change of 1.04 J/m², against a bar of 0.45 and 0.54 for predicting no change"}}, "known_limit": "Against measurements of liquid metals on crystals with a gap, this method's works of separation did worse than predicting no change. They are those of ideal, clean faces, and can be many times the measured ones, above all on diamond, SiC and nitrides. Our DFT code often warns that a k-mesh, which is shifted off Γ, lacks the crystal's symmetry. For 107 bulk crystals with that warning, the HSE06 gaps were within 0.1 eV of VASP's. Its effect on the slabs is untested.", "warnings": ["Nothing tests how far the two crystals would react in time, or whether this interface could be grown. Other faces, endings or oxygen contents can give very different values."], "caution": "Some of these results are doubtful; see the notes after them.", "substrate": {"formula": "CuGaS2", "space_group": "I-42d", "lattice_lengths_A": [5.306, 5.306, 10.462], "face": "(101)", "cells_in_the_ending": 1, "outer_planes_before_relaxing": "Cu, S at 0.6 Å, Cu at 1.2 Å, S at 1.8 Å", "on_the_relaxed_bare_face": "each element's outermost atom lies at a depth of 0.0 Å for S, 0.5 Å for Cu and 2.0 Å for Ga", "hse06_gap_eV": 2.18, "r2scan_rvv10_gap_without_spin_orbit_coupling_eV": 1.28, "spin_orbit_coupling_included": true, "bare_ionisation_energy_eV": 5.91, "bare_electron_affinity_eV": 3.73}, "film": {"formula": "ScAl3", "space_group": "Pm-3m", "lattice_lengths_A": [4.079, 4.079, 4.079], "face": "(110)", "cells_in_the_ending": 1, "outer_planes_before_relaxing": "ScAl, Al₂ at 1.4 Å, ScAl at 2.9 Å", "on_the_relaxed_bare_face": "each element's outermost atom lies at a depth of 0.0 Å for Al and 0.0 Å for Sc", "note": "The lattice lengths are the unstrained crystal's, and the bare levels the strained film's.", "bare_work_function_eV": 3.55}, "fit": "4 cells of ScAl₃(110) on 3 of CuGaS₂(101), with [1-1-2] along [1-3-1], in 93.4 Å² and 184 atoms; the film is strained by +1.7% and −2.5% in the plane and +0.7% along its normal", "values": {"electron_barrier_eV": 1.16, "hole_barrier_eV": 1.02, "work_of_separation_J_per_m2": 1.71, "shortest_distance_across_A": 2.37, "interface_dipole_eV": -1.34}, "standard_errors": {"work_of_separation_J_per_m2": 0.03, "electron_barrier_eV": 0.11, "hole_barrier_eV": 0.11, "interface_dipole_eV": 0.02, "shortest_distance_across_A": 0.04}, "definitions": {"electron_barrier_eV": "The substrate's conduction edge less the Fermi level.", "hole_barrier_eV": "The Fermi level less the substrate's valence edge.", "work_of_separation_J_per_m2": "The energy to part the interface into two relaxed slabs, with the film still strained.", "shortest_distance_across_A": "The shortest distance between an atom of the substrate and one of the film.", "interface_dipole_eV": "How far joining raises the film's levels against the substrate's, from where a common vacuum level puts them.", "standard_errors": "Rough allowances for tied endings, a field in a slab, charge in r²SCAN's bands or a semimetal's gap on the k-mesh. They aren't statistical, and leave out the method's own error."}, "search": ["the learned potential PET-MAD, with D3's dispersion, relaxed 32 placings of 4 pairs of endings, and has a work of separation of 1.86 J/m² for this one", "CuGaS₂ ends, before relaxing and in one cell of its face, in Cu, S at 0.6 Å, Cu at 1.2 Å, S at 1.8 Å", "ScAl₃ ends, before relaxing and in one cell of its face, in ScAl, Al₂ at 1.4 Å, ScAl at 2.9 Å"], "other_endings": ["in the same DFT with CuGaS₂ ending in S, Ga at 0.6 Å, S at 1.2 Å, Ga at 1.8 Å, which ranks 0.07 J/m² behind: electron barrier 0.94 eV, hole barrier 1.24 eV, dipole −1.31 eV and work of separation 1.64 J/m², with a bare ionisation energy of 6.10 eV for CuGaS₂ and Al–S nearest across (its joined cell's furthest atom, of Ga, moved 0.89 Å)", "in the same DFT with ScAl₃ ending in Al₂, ScAl at 1.4 Å, Al₂ at 2.9 Å, which ranks 0.49 J/m² behind: electron barrier 0.87 eV, hole barrier 1.32 eV, dipole −0.50 eV and work of separation 1.22 J/m², with a bare work function of 4.10 eV for ScAl₃ and Al–S nearest across (its joined cell's furthest atom, of Cu, moved 0.88 Å)", "another pair of endings ties with the first, in this ranking or in the potential's alone, so its values could have come first"], "bonding": "shortest distance across 2.37 Å (Sc–S, the film's atom first); contacts within 1.17 times their covalent radii and 0.7 Å of both atoms' shortest: Sc–S 4.3 per nm² at 2.37–2.68 Å, Al–Cu 15.0 per nm² at 2.41–2.89 Å, Sc–Cu 9.6 per nm² at 2.76–3.09 Å", "structure": {"cell_A": [[7.958, 5.865, 0.0], [-7.958, 5.865, 0.0], [0.0, 0.0, 48.0]], "symbols": "S Ga S Ga S Cu S Cu S Ga S Ga S Cu S Cu S Ga S Ga S Cu S Cu S Ga S Ga S Cu S Cu S Ga S Ga S Cu S Cu S Ga S Ga S Cu S Cu S Ga S Ga S Cu S Cu S Ga S Ga S Cu S Cu S Ga S Ga S Cu S Cu S Ga S Ga S Cu S Cu S Ga S Ga S Cu S Cu S Ga S Ga S Cu S Cu S Ga S Ga S Cu S Cu S Ga S Ga S Cu S Cu S Ga S Ga S Cu S Cu Al Al Sc Al Al Al Sc Al Al Al Sc Al Al Al Sc Al Al Al Sc Al Al Al Sc Al Al Al Sc Al Al Al Sc Al Al Al Sc Al Al Al Sc Al Al Al Sc Al Al Al Sc Al Al Al Sc Al Al Al Sc Al Al Al Sc Al Al Al Sc Al", "substrate_atoms": 120, "positions_from_the_learned_potential_A": [[-6.63, 5.03, 6.79], [-0.38, 6.64, 7.92], [-1.39, 8.6, 7.78], [-0.01, 10.26, 8.47], [1.4, 6.24, 9.2], [2.75, 8.04, 9.66], [1.31, 9.74, 10.3], [-5.34, 5.65, 10.88], [-1.33, 7.43, 11.5], [-0.0, 9.2, 12.08], [-3.98, 5.1, 12.68], [2.65, 6.86, 13.27], [1.33, 8.63, 13.86], [-5.31, 4.53, 14.45], [-1.32, 6.3, 15.04], [-0.0, 8.06, 15.63], [-3.98, 3.96, 16.22], [-0.0, 11.6, 16.82], [1.32, 7.5, 17.41], [2.65, 9.26, 18.0], [-6.63, 5.17, 18.59], [-0.0, 6.93, 19.18], [-1.32, 8.7, 19.77], [-0.0, 10.46, 20.37], [1.33, 6.36, 20.95], [2.65, 8.13, 21.55], [1.32, 9.9, 22.14], [-5.31, 5.8, 22.73], [-1.33, 7.57, 23.32], [-0.0, 9.33, 23.91], [-3.97, 5.25, 24.51], [2.7, 6.92, 25.09], [1.38, 8.74, 25.57], [-5.33, 4.67, 26.26], [-1.3, 6.31, 27.02], [0.07, 8.12, 27.31], [-4.02, 4.11, 28.06], [-2.5, 5.77, 29.2], [1.52, 7.61, 28.97], [2.18, 9.64, 29.9], [3.98, 5.03, 6.79], [-5.69, 6.64, 7.92], [1.27, 2.74, 7.78], [2.64, 4.39, 8.47], [-3.9, 6.24, 9.2], [-2.55, 8.04, 9.66], [3.97, 3.87, 10.3], [5.27, 5.65, 10.88], [1.33, 1.57, 11.5], [2.65, 3.33, 12.08], [6.63, 5.1, 12.68], [-2.65, 6.86, 13.27], [-3.98, 8.63, 13.86], [5.31, 4.53, 14.45], [-6.63, 6.3, 15.04], [2.65, 2.2, 15.63], [-1.33, 9.83, 16.22], [2.65, 5.73, 16.82], [-3.98, 7.5, 17.41], [-2.65, 9.26, 18.0], [3.98, 5.17, 18.59], [-5.31, 6.93, 19.18], [1.33, 2.83, 19.77], [2.65, 4.6, 20.37], [-3.98, 6.36, 20.95], [-2.65, 8.13, 21.55], [3.98, 4.03, 22.14], [5.31, 5.8, 22.73], [1.33, 1.7, 23.32], [2.65, 3.47, 23.91], [6.66, 5.25, 24.48], [-2.54, 6.94, 25.19], [-3.91, 8.76, 25.58], [5.32, 4.69, 26.25], [-6.62, 6.45, 26.95], [2.73, 2.39, 27.37], [-1.16, 9.97, 27.94], [-7.66, 5.68, 28.88], [-3.62, 7.73, 28.85], [-2.14, 9.3, 29.9], [-1.33, 5.03, 6.79], [4.92, 6.64, 7.92], [3.92, 8.6, 7.78], [-2.66, 4.39, 8.47], [6.71, 6.24, 9.2], [0.1, 2.17, 9.66], [-1.34, 3.87, 10.3], [-0.03, 5.65, 10.88], [3.98, 7.43, 11.5], [-2.65, 3.33, 12.08], [1.32, 5.1, 12.68], [-0.0, 1.0, 13.27], [-1.33, 2.77, 13.86], [-0.0, 4.53, 14.45], [3.98, 6.3, 15.04], [-2.65, 2.2, 15.63], [1.33, 3.96, 16.22], [-2.65, 5.73, 16.82], [-1.33, 1.63, 17.41], [-0.0, 3.4, 18.0], [-1.33, 5.17, 18.59], [5.31, 6.93, 19.18], [3.98, 8.7, 19.77], [-2.65, 4.6, 20.37], [6.63, 6.36, 20.95], [-0.0, 2.27, 21.55], [-1.33, 4.03, 22.14], [-0.0, 5.8, 22.73], [3.98, 7.57, 23.32], [-2.65, 3.47, 23.91], [1.3, 5.2, 24.54], [0.03, 1.13, 25.14], [-1.3, 2.91, 25.67], [0.08, 4.6, 26.41], [3.93, 6.34, 26.88], [-2.75, 2.3, 27.31], [1.35, 3.96, 28.22], [2.02, 5.56, 29.92], [-1.73, 1.54, 29.2], [-1.85, 3.62, 30.15], [-1.91, 3.2, 41.21], [-1.91, 6.3, 41.21], [0.08, 4.75, 39.78], [0.08, 1.82, 39.97], [-1.91, 6.24, 38.38], [-1.91, 3.27, 38.38], [0.08, 1.82, 36.91], [0.08, 4.75, 36.91], [-1.92, 3.26, 35.45], [-1.9, 6.24, 35.46], [0.07, 4.76, 34.08], [0.06, 1.81, 33.99], [-1.9, 6.22, 32.59], [-1.93, 3.22, 32.59], [0.1, 1.79, 30.98], [-0.01, 4.75, 31.18], [2.07, 3.2, 41.21], [2.07, 6.3, 41.21], [4.06, 4.75, 39.78], [-3.9, 7.69, 39.97], [2.07, 6.24, 38.38], [2.07, 3.27, 38.38], [-3.9, 7.69, 36.91], [4.06, 4.75, 36.91], [2.06, 3.27, 35.46], [2.07, 6.24, 35.45], [4.05, 4.73, 34.07], [-3.9, 7.69, 34.04], [2.07, 6.17, 32.48], [2.04, 3.3, 32.54], [-3.95, 7.64, 31.19], [4.02, 4.72, 31.14], [2.07, 9.07, 41.21], [-5.89, 6.3, 41.21], [-3.9, 4.75, 39.78], [4.06, 7.69, 39.97], [-5.89, 6.24, 38.38], [2.07, 9.13, 38.38], [4.06, 7.69, 36.91], [-3.9, 4.75, 36.91], [2.07, 9.13, 35.44], [-5.9, 6.22, 35.46], [-3.9, 4.77, 34.08], [4.04, 7.67, 33.94], [-5.91, 6.2, 32.59], [2.11, 9.15, 32.46], [4.09, 7.59, 30.83], [-3.82, 4.72, 31.17], [-1.91, 9.07, 41.21], [6.05, 6.3, 41.21], [0.08, 10.62, 39.78], [0.08, 7.69, 39.97], [6.05, 6.24, 38.38], [-1.91, 9.13, 38.38], [0.08, 7.69, 36.91], [0.08, 10.62, 36.91], [-1.9, 9.14, 35.46], [6.05, 6.23, 35.43], [0.09, 10.6, 34.03], [0.1, 7.69, 33.96], [6.02, 6.2, 32.55], [-1.9, 9.17, 32.45], [0.1, 7.65, 30.99], [0.13, 10.62, 31.1]], "relaxed_positions_A": [[-6.63, 5.03, 6.79], [-0.38, 6.64, 7.92], [-1.39, 8.6, 7.78], [-0.01, 10.26, 8.47], [1.4, 6.24, 9.2], [2.75, 8.04, 9.66], [1.31, 9.74, 10.3], [-5.34, 5.65, 10.88], [-1.33, 7.43, 11.5], [0.0, 9.2, 12.08], [-3.98, 5.1, 12.68], [2.65, 6.86, 13.27], [1.33, 8.63, 13.86], [-5.31, 4.53, 14.45], [-1.32, 6.3, 15.04], [0.0, 8.06, 15.63], [-3.98, 3.96, 16.22], [0.0, 11.6, 16.82], [1.32, 7.5, 17.41], [2.65, 9.26, 18.0], [-6.63, 5.17, 18.59], [0.0, 6.93, 19.18], [-1.32, 8.7, 19.77], [0.0, 10.46, 20.37], [1.33, 6.36, 20.95], [2.65, 8.13, 21.55], [1.32, 9.9, 22.14], [-5.31, 5.8, 22.73], [-1.33, 7.57, 23.32], [0.0, 9.33, 23.91], [-3.98, 5.24, 24.51], [2.68, 6.94, 25.09], [1.35, 8.74, 25.58], [-5.35, 4.68, 26.24], [-1.33, 6.32, 27.0], [0.03, 8.12, 27.32], [-4.07, 4.07, 28.02], [-2.72, 5.69, 29.09], [1.5, 7.6, 28.98], [2.16, 9.58, 29.94], [3.98, 5.03, 6.79], [-5.69, 6.64, 7.92], [1.27, 2.74, 7.78], [2.64, 4.39, 8.47], [-3.9, 6.24, 9.2], [-2.55, 8.04, 9.66], [3.97, 3.87, 10.3], [5.27, 5.65, 10.88], [1.33, 1.57, 11.5], [2.65, 3.33, 12.08], [6.63, 5.1, 12.68], [-2.65, 6.86, 13.27], [-3.98, 8.63, 13.86], [5.31, 4.53, 14.45], [-6.63, 6.3, 15.04], [2.65, 2.2, 15.63], [-1.33, 9.83, 16.22], [2.65, 5.73, 16.82], [-3.98, 7.5, 17.41], [-2.65, 9.26, 18.0], [3.98, 5.17, 18.59], [-5.31, 6.93, 19.18], [1.33, 2.83, 19.77], [2.65, 4.6, 20.37], [-3.98, 6.36, 20.95], [-2.65, 8.13, 21.55], [3.98, 4.03, 22.14], [5.31, 5.8, 22.73], [1.33, 1.7, 23.32], [2.65, 3.47, 23.91], [6.66, 5.24, 24.49], [-2.57, 6.94, 25.17], [-3.92, 8.75, 25.59], [5.3, 4.68, 26.24], [-6.63, 6.45, 26.97], [2.72, 2.39, 27.37], [-1.19, 9.96, 27.96], [-7.73, 5.7, 28.9], [-3.63, 7.74, 28.88], [-2.14, 9.31, 29.94], [-1.33, 5.03, 6.79], [4.92, 6.64, 7.92], [3.92, 8.6, 7.78], [-2.66, 4.39, 8.47], [6.71, 6.24, 9.2], [0.1, 2.17, 9.66], [-1.34, 3.87, 10.3], [-0.03, 5.65, 10.88], [3.98, 7.43, 11.5], [-2.65, 3.33, 12.08], [1.32, 5.1, 12.68], [0.0, 1.0, 13.27], [-1.33, 2.77, 13.86], [0.0, 4.53, 14.45], [3.98, 6.3, 15.04], [-2.65, 2.2, 15.63], [1.33, 3.96, 16.22], [-2.65, 5.73, 16.82], [-1.33, 1.63, 17.41], [0.0, 3.4, 18.0], [-1.33, 5.17, 18.59], [5.31, 6.93, 19.18], [3.98, 8.7, 19.77], [-2.65, 4.6, 20.37], [6.63, 6.36, 20.95], [0.0, 2.27, 21.55], [-1.33, 4.03, 22.14], [0.0, 5.8, 22.73], [3.98, 7.57, 23.32], [-2.65, 3.47, 23.91], [1.31, 5.2, 24.53], [0.03, 1.12, 25.14], [-1.3, 2.91, 25.66], [0.07, 4.62, 26.39], [3.92, 6.35, 26.88], [-2.75, 2.29, 27.3], [1.34, 3.98, 28.19], [2.03, 5.57, 29.9], [-1.72, 1.56, 29.2], [-1.81, 3.64, 30.17], [-1.88, 3.21, 41.27], [-1.88, 6.31, 41.27], [0.11, 4.76, 39.85], [0.11, 1.83, 40.03], [-1.88, 6.25, 38.45], [-1.88, 3.28, 38.45], [0.11, 1.83, 36.98], [0.11, 4.76, 36.97], [-1.89, 3.26, 35.5], [-1.88, 6.25, 35.51], [0.1, 4.76, 34.14], [0.1, 1.82, 34.04], [-1.86, 6.22, 32.66], [-1.89, 3.23, 32.64], [0.12, 1.8, 31.02], [0.04, 4.75, 31.24], [2.1, 3.21, 41.27], [2.1, 6.31, 41.27], [4.09, 4.76, 39.85], [-3.87, 7.7, 40.03], [2.1, 6.25, 38.45], [2.1, 3.28, 38.45], [-3.87, 7.7, 36.98], [4.09, 4.76, 36.97], [2.09, 3.27, 35.5], [2.1, 6.24, 35.5], [4.08, 4.73, 34.12], [-3.88, 7.69, 34.09], [2.1, 6.18, 32.54], [2.07, 3.29, 32.59], [-3.91, 7.62, 31.23], [4.01, 4.72, 31.19], [2.1, 9.07, 41.27], [-5.86, 6.31, 41.27], [-3.87, 4.76, 39.85], [4.09, 7.7, 40.03], [-5.86, 6.25, 38.45], [2.1, 9.14, 38.45], [4.09, 7.7, 36.98], [-3.87, 4.76, 36.97], [2.1, 9.13, 35.49], [-5.87, 6.23, 35.5], [-3.87, 4.76, 34.13], [4.07, 7.68, 33.99], [-5.88, 6.2, 32.64], [2.14, 9.16, 32.51], [4.16, 7.59, 30.88], [-3.79, 4.71, 31.21], [-1.88, 9.07, 41.27], [6.08, 6.31, 41.27], [0.11, 10.63, 39.85], [0.11, 7.7, 40.03], [6.08, 6.25, 38.45], [-1.88, 9.14, 38.45], [0.11, 7.7, 36.98], [0.11, 10.63, 36.97], [-1.87, 9.15, 35.51], [6.07, 6.24, 35.48], [0.11, 10.6, 34.08], [0.13, 7.69, 34.02], [6.07, 6.2, 32.58], [-1.88, 9.17, 32.51], [0.13, 7.66, 31.03], [0.14, 10.63, 31.15]], "largest_force_eV_per_A": 0.019}, "notes_on_the_results": {"warnings": ["The joined cell has rearranged, moving an atom of Cu in CuGaS₂ by 1.8 Å, and another search could end elsewhere.", "The crystals have begun to react or mix, and the values include that. These atoms have lost at least half of their shortest bonds to their own crystal, and are bonded to the other: 1 Cu of CuGaS₂ (from S to Al)."]}, "run_times": ["structure search with the learned potential PET-MAD and D3 (184 atoms): 438 s on 16 vCPUs (AMD EPYC).", "r²SCAN+rVV10 potentials and edges of a bulk crystal in our DFT code (8 atoms): 7 s on 16 vCPUs (AMD EPYC).", "HSE06 band edges of a bulk crystal in our DFT code (8 atoms): 11 s on 16 vCPUs (AMD EPYC).", "r²SCAN+rVV10 relaxation of a slab in our DFT code, 7 runs (64 to 184 atoms): 34 to 673 s each on 16 vCPUs (AMD EPYC, Intel Xeon).", "r²SCAN+rVV10 single point of a slab in our DFT code, 3 runs (184 atoms): 260 to 330 s each on 60 vCPUs (AMD EPYC, Intel Xeon).", "r²SCAN+rVV10 single point of a slab in our DFT code, 4 runs (64 to 120 atoms): 28 to 280 s each on 16 vCPUs (AMD EPYC, Intel Xeon)."]}